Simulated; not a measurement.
{"series": "The 180° wall on (11-20), the armchair inversion boundary, in ZnO alloyed with Ca, in arrangement 1", "what_changes": "the share of its Zn that is replaced", "about": "These values are gathered from the members' own records, and the series may have further members that aren't given here. A pair of members is compared in the methods that have both. The methods disagree on it if two put it in opposite orders, each by more than any stated margin, and it's otherwise too close to tell if one is within that margin. Signs are counted likewise. A percentage is null where the mean size is within the margin. Agreement between methods doesn't show that they're right.", "quantities": [{"quantity": "the wall's energy, in mJ/m²", "methods_and_checks": ["Plane-wave PAW DFT at 0 K in the DFT code. The structures are r²SCAN+rVV10's, and the other methods are single points on those, scaled to their own lattices. No directly measured wall energy was found to check these against."], "members": [{"member": "8.3%", "r²SCAN+rVV10": 188.0, "r²SCAN": 171.0, "PBEsol": 165.0, "LDA": 191.0, "HSE06": 149.0}, {"member": "16.7%", "r²SCAN+rVV10": 176.0, "r²SCAN": 163.0, "PBEsol": 157.0, "LDA": 180.0, "HSE06": 147.0}, {"member": "25.0%", "r²SCAN+rVV10": 162.0, "r²SCAN": 151.0, "PBEsol": 146.0, "LDA": 165.0, "HSE06": 141.0}], "agreement": {"margin": 10.0, "all methods": {"on_each_member's_sign": {"agree": 3, "disagree": 0}, "on_each_pair's_order": {"agree": 0, "disagree": 0, "too_close_to_tell": 3}}, "r²SCAN against r²SCAN+rVV10": {"on_each_member's_sign": {"agree": 3, "disagree": 0}, "on_each_pair's_order": {"agree": 2, "disagree": 0, "too_close_to_tell": 1}, "mean_difference": -13.7, "mean_absolute_difference_as_percent_of_the_mean_size": 7.8, "mean_absolute_difference_in_changes_between_members_as_percent_of_their_mean_size": 23.1}, "PBEsol against r²SCAN+rVV10": {"on_each_member's_sign": {"agree": 3, "disagree": 0}, "on_each_pair's_order": {"agree": 2, "disagree": 0, "too_close_to_tell": 1}, "mean_difference": -19.3, "mean_absolute_difference_as_percent_of_the_mean_size": 11.0, "mean_absolute_difference_in_changes_between_members_as_percent_of_their_mean_size": 26.9}, "LDA against r²SCAN+rVV10": {"on_each_member's_sign": {"agree": 3, "disagree": 0}, "on_each_pair's_order": {"agree": 3, "disagree": 0}, "mean_difference": 3.33, "mean_absolute_difference_as_percent_of_the_mean_size": 1.9, "mean_absolute_difference_in_changes_between_members_as_percent_of_their_mean_size": 3.8}, "HSE06 against r²SCAN+rVV10": {"on_each_member's_sign": {"agree": 3, "disagree": 0}, "on_each_pair's_order": {"agree": 0, "disagree": 0, "too_close_to_tell": 3}, "mean_difference": -29.7, "mean_absolute_difference_as_percent_of_the_mean_size": 16.9, "mean_absolute_difference_in_changes_between_members_as_percent_of_their_mean_size": 69.2}}}, {"quantity": "the mean barrier to one step of the wall, in mJ/m²", "methods_and_checks": ["Plane-wave PAW DFT at 0 K in the DFT code. The structures are r²SCAN+rVV10's, and the other methods are single points on those, scaled to their own lattices. These barriers are for a periodic cell, and none has been checked against a measurement. In AlN eight defects' effects on one changed by 100% of their mean size, on average, in a cell of twice the area. The wall was held flat, so that all the rows of atoms in one plane reverse together. A wall that moves row by row meets lower barriers."], "members": [{"member": "8.3%", "r²SCAN+rVV10": 114.0, "r²SCAN": 113.0, "PBEsol": 111.0, "LDA": 124.0, "HSE06": 114.0}, {"member": "16.7%", "r²SCAN+rVV10": 111.0, "r²SCAN": 110.0, "PBEsol": 106.0, "LDA": 118.0, "HSE06": 110.0}, {"member": "25.0%", "r²SCAN+rVV10": 84.0, "r²SCAN": 83.0, "PBEsol": 81.0, "LDA": 90.0, "HSE06": 85.0}], "agreement": {"margin": 10.0, "all methods": {"on_each_member's_sign": {"agree": 3, "disagree": 0}, "on_each_pair's_order": {"agree": 2, "disagree": 0, "too_close_to_tell": 1}}, "r²SCAN against r²SCAN+rVV10": {"on_each_member's_sign": {"agree": 3, "disagree": 0}, "on_each_pair's_order": {"agree": 2, "disagree": 0, "too_close_to_tell": 1}, "mean_difference": -1.0, "mean_absolute_difference_as_percent_of_the_mean_size": 1.0, "mean_absolute_difference_in_changes_between_members_as_percent_of_their_mean_size": 0.0}, "PBEsol against r²SCAN+rVV10": {"on_each_member's_sign": {"agree": 3, "disagree": 0}, "on_each_pair's_order": {"agree": 2, "disagree": 0, "too_close_to_tell": 1}, "mean_difference": -3.67, "mean_absolute_difference_as_percent_of_the_mean_size": 3.6, "mean_absolute_difference_in_changes_between_members_as_percent_of_their_mean_size": 6.7}, "LDA against r²SCAN+rVV10": {"on_each_member's_sign": {"agree": 3, "disagree": 0}, "on_each_pair's_order": {"agree": 2, "disagree": 0, "too_close_to_tell": 1}, "mean_difference": 7.67, "mean_absolute_difference_as_percent_of_the_mean_size": 7.4, "mean_absolute_difference_in_changes_between_members_as_percent_of_their_mean_size": 13.3}, "HSE06 against r²SCAN+rVV10": {"on_each_member's_sign": {"agree": 3, "disagree": 0}, "on_each_pair's_order": {"agree": 2, "disagree": 0, "too_close_to_tell": 1}, "mean_difference": 0.0, "mean_absolute_difference_as_percent_of_the_mean_size": 0.6, "mean_absolute_difference_in_changes_between_members_as_percent_of_their_mean_size": 6.7}}}]}